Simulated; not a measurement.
{"series": "Adsorption of the compounds MH4 on Si(100)-(2×1), with one Cl on each dimer atom, beyond DFT", "what_changes": "the central atom M", "about": "These values are gathered from the members' own records, and the series may have further members that aren't given here. A pair of members is compared in the methods that have both. The methods disagree on it if two put it in opposite orders, each by more than any stated margin, and it's otherwise too close to tell if one is within that margin. Signs are counted likewise. A percentage is null where the mean size is within the margin. Agreement between methods doesn't show that they're right.", "quantities": [{"quantity": "adsorption energy, in eV", "methods_and_checks": ["Plane-wave PAW DFT, with one adsorbate in a periodic slab's cell. A learned potential proposed the poses, r²SCAN+rVV10 relaxed the best, and the other functionals took its lowest structure, which they relaxed again on metals and left as it was elsewhere, so another form may be lower in them. Each value is for the lowest structure found in which the adsorbate stays whole, counted from the clean slab and the free adsorbate, and is negative for binding. A member that reacted in every start, or in effect in its lowest structure, is missing. Reactions weren't searched for and no barrier was calculated, so a member with no remark on a lower product may be only metastable too. Members can also differ in their cell, as each one's coverage shows, and unlike surfaces in their slab's thickness and in how fully they're ended. The methods beyond DFT are single points on r²SCAN+rVV10's structures. The RPA takes the whole slab and PBEsol's orbitals, and rSE adds renormalised single excitations. A CCSD(T)-corrected value is RPA+rSE's on the slab, or failing that r²SCAN+rVV10's, plus CCSD(T)'s difference from it on a capped cluster."], "members": [{"member": "CH4", "note": "0.8 per nm²; no bond to the surface; in r²SCAN+rVV10 its class is unchecked against measurements; in CCSD(T) its class is unchecked against measurements", "CCSD(T)-corrected": -0.11, "RPA+rSE": -0.11, "RPA": -0.09, "r²SCAN+rVV10": -0.11, "rev-vdW-DF2": -0.1, "RPBE-D3": -0.11, "HSE06-D3": -0.12, "ωB97M-V": -0.12}, {"member": "SiH4", "note": "0.8 per nm²; no bond to the surface; in r²SCAN+rVV10 its class is unchecked against measurements; in CCSD(T) its class is unchecked against measurements", "CCSD(T)-corrected": -0.15, "RPA+rSE": -0.14, "RPA": -0.11, "r²SCAN+rVV10": -0.13, "rev-vdW-DF2": -0.13, "RPBE-D3": -0.14, "HSE06-D3": -0.18, "ωB97M-V": -0.16}], "agreement": {"margin": 0.05, "all methods": {"on_each_member's_sign": {"agree": 2, "disagree": 0}, "on_each_pair's_order": {"agree": 0, "disagree": 0, "too_close_to_tell": 1}}, "RPA+rSE against CCSD(T)-corrected": {"on_each_member's_sign": {"agree": 2, "disagree": 0}, "on_each_pair's_order": {"agree": 0, "disagree": 0, "too_close_to_tell": 1}, "mean_difference": 0.005, "mean_absolute_difference_as_percent_of_the_mean_size": 3.8, "mean_absolute_difference_in_changes_between_members_as_percent_of_their_mean_size": null}, "RPA against CCSD(T)-corrected": {"on_each_member's_sign": {"agree": 2, "disagree": 0}, "on_each_pair's_order": {"agree": 0, "disagree": 0, "too_close_to_tell": 1}, "mean_difference": 0.03, "mean_absolute_difference_as_percent_of_the_mean_size": 23.1, "mean_absolute_difference_in_changes_between_members_as_percent_of_their_mean_size": null}, "r²SCAN+rVV10 against CCSD(T)-corrected": {"on_each_member's_sign": {"agree": 2, "disagree": 0}, "on_each_pair's_order": {"agree": 0, "disagree": 0, "too_close_to_tell": 1}, "mean_difference": 0.01, "mean_absolute_difference_as_percent_of_the_mean_size": 7.7, "mean_absolute_difference_in_changes_between_members_as_percent_of_their_mean_size": null}, "rev-vdW-DF2 against CCSD(T)-corrected": {"on_each_member's_sign": {"agree": 2, "disagree": 0}, "on_each_pair's_order": {"agree": 0, "disagree": 0, "too_close_to_tell": 1}, "mean_difference": 0.015, "mean_absolute_difference_as_percent_of_the_mean_size": 11.5, "mean_absolute_difference_in_changes_between_members_as_percent_of_their_mean_size": null}, "RPBE-D3 against CCSD(T)-corrected": {"on_each_member's_sign": {"agree": 2, "disagree": 0}, "on_each_pair's_order": {"agree": 0, "disagree": 0, "too_close_to_tell": 1}, "mean_difference": 0.005, "mean_absolute_difference_as_percent_of_the_mean_size": 3.8, "mean_absolute_difference_in_changes_between_members_as_percent_of_their_mean_size": null}, "HSE06-D3 against CCSD(T)-corrected": {"on_each_member's_sign": {"agree": 2, "disagree": 0}, "on_each_pair's_order": {"agree": 0, "disagree": 0, "too_close_to_tell": 1}, "mean_difference": -0.02, "mean_absolute_difference_as_percent_of_the_mean_size": 15.4, "mean_absolute_difference_in_changes_between_members_as_percent_of_their_mean_size": null}, "ωB97M-V against CCSD(T)-corrected": {"on_each_member's_sign": {"agree": 2, "disagree": 0}, "on_each_pair's_order": {"agree": 0, "disagree": 0, "too_close_to_tell": 1}, "mean_difference": -0.01, "mean_absolute_difference_as_percent_of_the_mean_size": 7.7, "mean_absolute_difference_in_changes_between_members_as_percent_of_their_mean_size": null}}}]}